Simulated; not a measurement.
{"formula": "La3Ni2Al2", "space_group": "Pbcm", "property": "plasma frequency and Fermi velocity", "method": {"name": "r²SCAN", "program": "The DFT code and BoltzTraP2 26.3.1", "known_error": "In our tests on 28 metals, its plasma frequencies missed the measured ones by 13% in the median and were mostly too high, most of all in the magnets Fe and FeSn, at 1.7 and 2.6 times the measured."}, "notes": ["BoltzTraP2 interpolated the bands from 1016 irreducible k-points. The sums over the Fermi surface are at 300 K, without spin–orbit coupling. The plasma frequency is Drude's, unscreened. All electrons are taken to have one mean free path λ, which isn't calculated. Correlations that make electrons heavier are left out."], "structure": {"cell": {"a": 5.799, "b": 8.469, "c": 13.144}, "sites": [["La", "4d", 0.1885, 0.2487, 0.25], ["La", "8e", 0.3332, 0.5969, 0.5939], ["Ni", "8e", 0.1034, 0.5345, 0.0868], ["Al", "4c", 0.1397, 0.25, 0], ["Al", "4d", 0.3, 0.6016, 0.25]], "relaxed_in": "r²SCAN", "starting_structure": "a guess, made by putting other elements into another crystal's structure, and relaxing or resizing it with learned potentials"}, "values": {"plasma_frequency_eV": 1.8, "rms_fermi_velocity_1e5_m_per_s": 1.92, "resistivity_times_mean_free_path_1e-16_ohm_m2": 31.2, "lowest_plasma_frequency_eV": 1.63, "highest_plasma_frequency_eV": 1.93, "resistivity_times_mean_free_path_along_best_axis_1e-16_ohm_m2": 27.5, "resistivity_times_mean_free_path_along_worst_axis_1e-16_ohm_m2": 36.5}, "ground_state": {"method": "r²SCAN", "program": "dft", "energy_above_hull_meV_per_atom": 40, "magnetic_order": "none"}, "notes_on_the_results": {"notes": ["The plasma frequency is 1.93 eV along b, 1.84 along c and 1.63 along a, with a root mean square of 1.80. On their own k-mesh, these sums have 0.77 states per eV and atom at the Fermi level.", "The resistivity times λ is 27.5 × 10⁻¹⁶ Ω m² along b, 31.0 along c and 36.5 along a, with a harmonic mean of 31.2."]}, "run_times": {"this_property": ["r²SCAN single point with band energies, 10 runs (28 atoms, 105 k-points): from 46 s (bands at 30 k-points) to 4.9 min (bands at 320 k-points) on 16 vCPUs (Intel Xeon), summing to 22 min.", "BoltzTraP2, band interpolation and Boltzmann transport, 5 runs (28 atoms): from 3 s (14 bands, 30 irreducible k-points) to 14 s (16 bands, 1,016 irreducible k-points) on 4 vCPUs (Intel Xeon), summing to 33 s.", "Together these used 6.0 vCPU-hours."]}}